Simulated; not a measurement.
{"property": "nucleation of a metal on a surface: a small cluster, flat against heaped", "metal": "Bi", "atoms": 6, "substrate": "bare RuO₂(110)", "series": ["Bi clusters on bare RuO₂(110), by the number of atoms", "Clusters of 6 atoms on bare RuO₂(110), by the metal", "Clusters of 6 Bi atoms, by the substrate"], "slab": "The slab was cut from the bulk crystal, with 3 trilayers. The lowest is held at the bulk's places. Its cell has 108 atoms. This slab's lowest state is magnetic in r²SCAN+rVV10, and more weakly so in RPBE, which wasn't checked against a measurement.", "method": "Plane-wave PAW DFT, with a dipole correction, a 3×3 k-mesh and 0.15 eV of Gaussian smearing, from which the energies are extrapolated to none. PBEsol (cutoff 510 eV) chose the structures. r²SCAN+rVV10 (570 eV) and RPBE (510 eV) relaxed those again wherever they give a value, with no wider search. All are on r²SCAN+rVV10's lattice. In the DFT code each final energy had a search for lower electronic states with collinear spins, which doesn't try every magnetic order. There is no spin–orbit, zero-point or thermal term, and no vibrations were calculated. The free atom is in each method's lowest state, which needn't be the real atom's.", "search": "The learned potentials PET-MAD-S v1.6.0 and PET-OMat-S v1.0.0 (with D3) and a third one relaxed 490 random, grown and altered starts, and any that split or came within 4.3 Å of its periodic image was dropped. PBEsol at 450 eV on a 2×2 k-mesh shifted off Γ began to relax 21 of their low structures, and went on with 4, of which 3 had the full settings. A potential also chose some of the relaxations' steps, but every structure here ends on DFT's own forces (at most 0.06 eV/Å, or 0.08 in the other relaxed methods).", "definitions": "A cluster is heaped if an atom sits on top of others, or stands over 1.2 Å above one and clearly further from the slab, so an upright one counts. Any other is called flat, and can be tilted, puckered or even three-dimensional. Either may be a saddle. One under which a bond of the slab has parted counts apart, as reacted. Reactions, alloying and defects weren't searched for. But for their difference, the energies are of the lower of flat and heaped, and a positive binding is a gain.", "known_errors": "This method missed our own marks against measurements. In r²SCAN+rVV10, dimers' binding on metals had a median error of 47% (0.09 eV; always guessing the measured median gives 34%), too strong in 6 of 14, with the right sign in 10 of 11 changes over 0.1 eV. Lone atoms' binding, nearly all on metals, had a median error of 26% (0.53 eV; always guessing the measured median gives 15%), too strong in 21 of 26, with the right sign in 48 of 62 changes over 0.1 eV. Whether the flat cluster of six is the lower gave the observed wetting in 50 of 59 pairs, and wrongly said 'wets' in 9 and 'does not wet' in 0, while guessing that metals alone are wetted gets 50. No nitride, silica or passivated face was among these. A search of twice the effort from another seed, on 25 random pairs of this sort, ended over 0.1 eV lower for 8 of 129 structures and as much higher for 1 (by at most 1.2 eV, or 11% of that one's binding against free atoms). It found 6 forms that the first hadn't, and missed 3. With a denser mesh (and a metal one layer thicker) or a wider sheet, the binding per atom of 12 clusters of four against free atoms moved by at most 0.09 eV (2%). Heaped less flat moved by at most 0.11 eV (10% of its mean size), but for one case whose new search missed the lowest heap, by 2.0 eV.", "doubts": ["Some of these results are doubtful; see the notes after them."], "energies_eV": {"heaped less flat, for the whole cluster (positive if flat is lower)": {"PBEsol": 0.7, "r²SCAN+rVV10": 0.85, "RPBE": 0.04}, "binding per atom, against lone adatoms": {"PBEsol": 0.48, "r²SCAN+rVV10": 0.46, "RPBE": 0.5}, "binding of the last atom, against a lone adatom": {"PBEsol": 0.54, "r²SCAN+rVV10": 0.56, "RPBE": 0.41}, "binding per atom, against free atoms": {"PBEsol": 3.21, "r²SCAN+rVV10": 2.91, "RPBE": 2.2}, "binding against two clusters, of 4 and 2 atoms": {"PBEsol": 0.06, "r²SCAN+rVV10": 0.06, "RPBE": -0.23}, "binding against two clusters, of 3 and 3 atoms": {"PBEsol": -0.05, "r²SCAN+rVV10": 0.29, "RPBE": 0.02}}, "agreement_on_the_sign": {"heaped less flat, for the whole cluster (positive if flat is lower)": "too close to tell, as a value is within 0.05 eV of zero", "binding per atom, against lone adatoms": "all 3 methods agree"}, "structures_in_PBEsol": {"surface_cell_ang": [[11.25, 0.0], [-4.16, 10.45]], "flat": {"shape": "planar", "raised_atoms": 0, "distances_between_neighbours_ang": [3.03, 3.03, 3.06, 3.07, 3.07, 3.54], "each_atom's_nearest_in_the_slab_ang": ["O 2.15", "O 2.18", "O 2.15", "O 2.18", "O 2.15", "O 2.15"], "heights_over_the_clean_slab's_highest_atom_but_H_ang": [1.52, 1.33, 1.48, 1.33, 1.52, 1.48], "largest_move_of_a_slab_atom_but_H_ang": 0.26, "bader_charge_e": 3.23, "atoms'_Hirshfeld_moments_muB": [0.0, 0.0, 0.0, 0.0, 0.0, 0.0], "moment_of_the_cell_muB": 0.0, "work_function_eV": 3.89, "binding_within_the_cluster_lifted_off_and_frozen_eV": 10.1, "binding_of_that_frozen_cluster_to_the_slab_eV": 9.15, "distance_to_its_periodic_image_ang": 4.6, "atoms_from_its_middle_ang": ["Bi -2.09 0.08 0.07", "Bi -4.43 1.99 -0.11", "Bi 2.36 0.76 0.04", "Bi 3.48 -3.38 -0.11", "Bi 0.84 -1.91 0.07", "Bi -0.17 2.47 0.04"], "nearest_slab_atoms_ang": ["O 0.72 3.82 -1.38", "O 3.28 2.09 -1.38", "O -0.22 -3.13 -1.36", "O -2.82 -1.36 -1.36", "O 2.39 -4.79 -1.37", "O -5.34 0.45 -1.37", "Ru -3.65 2.94 -2.59", "Ru 4.09 -2.30 -2.59", "O 4.71 -4.19 -2.65", "O -5.64 2.82 -2.65", "Ru -1.06 1.21 -2.48", "Ru 1.52 -0.54 -2.48", "O 0.93 1.37 -2.53", "O -1.70 3.11 -2.47", "O 3.52 -0.43 -2.47", "O -3.05 1.06 -2.63", "O 2.11 -2.44 -2.63", "O -0.46 -0.67 -2.53"]}, "heaped": {"shape": "three-dimensional", "raised_atoms": 1, "distances_between_neighbours_ang": [2.98, 2.99, 3.07, 3.07, 3.07, 3.25, 3.33, 3.52, 3.65], "each_atom's_nearest_in_the_slab_ang": ["O 2.40", "O 2.34", "O 2.20", "O 4.22", "O 2.17", "O 2.15"], "heights_over_the_clean_slab's_highest_atom_but_H_ang": [1.41, 1.5, 1.33, 3.44, 1.53, 2.07], "largest_move_of_a_slab_atom_but_H_ang": 0.26, "bader_charge_e": 2.51, "atoms'_Hirshfeld_moments_muB": [0.0, 0.0, 0.0, 0.0, 0.0, 0.0], "moment_of_the_cell_muB": 3.4, "work_function_eV": 4.07, "binding_within_the_cluster_lifted_off_and_frozen_eV": 11.05, "binding_of_that_frozen_cluster_to_the_slab_eV": 7.5, "distance_to_its_periodic_image_ang": 5.0, "atoms_from_its_middle_ang": ["Bi -0.12 -1.84 -0.47", "Bi -2.87 -0.47 -0.38", "Bi 3.53 -1.78 -0.55", "Bi -0.57 0.76 1.56", "Bi -2.06 2.49 -0.35", "Bi 2.09 0.83 0.19"], "nearest_slab_atoms_ang": ["O 1.99 1.64 -1.80", "O -0.65 3.38 -1.74", "O 4.51 -0.23 -1.77", "O -4.06 -1.82 -1.87", "O -1.44 -3.44 -1.68", "Ru 2.80 -2.68 -3.06", "Ru 0.22 -0.93 -3.09", "O -2.98 2.70 -3.02", "O 0.85 -2.81 -3.02", "O 4.81 -2.58 -3.06", "Ru -2.35 0.80 -2.98", "O -1.73 -1.10 -3.07", "O 2.18 -0.79 -3.06", "O -4.34 0.69 -3.00", "Ru -1.87 4.33 -3.04", "O -3.14 5.21 -1.94"]}}, "lone_adatom": {"binding_against_the_free_atom_eV": {"PBEsol": 2.73, "r²SCAN+rVV10": 2.45, "RPBE": 1.7}, "in_PBEsol": {"each_atom's_nearest_in_the_slab_ang": ["O 2.13, O 2.25"], "heights_over_the_clean_slab's_highest_atom_but_H_ang": [1.01], "largest_move_of_a_slab_atom_but_H_ang": 0.27, "bader_charge_e": 1.07, "atoms'_Hirshfeld_moments_muB": [0.0], "moment_of_the_cell_muB": 5.1, "work_function_eV": 4.62}}, "free_atom's_unpaired_electrons": {"PBEsol": 3.0, "r²SCAN+rVV10": 3.0, "RPBE": 3.0}, "clean_slab_in_PBEsol": {"work_function_eV": 5.39}, "other_runs": "Those of the lone adatom, the clean slab and the other references are in this pair's record of two atoms, and each smaller cluster's in its own.", "notes_on_the_results": {"doubts": ["With 6 Bi a learned potential gave a lower structure that came too near its periodic image, such as an endless chain, so a larger cell may hold a lower and longer shape.", "The clean slab is magnetic in PBEsol, r²SCAN+rVV10 and RPBE, which may be an artefact, and the energies there include whatever of that magnetism the metal quenches."]}, "run_times": ["relaxations with a learned potential, and not DFT, 5 runs (114 atoms): 1 to 33 s each on one shared H100.", "search for a cluster's structures on the learned potential PET-MAD-S v1.6.0 (114 atoms): 605 s on 8 vCPUs (Intel Xeon).", "search for a cluster's structures on the learned potential PET-OMat-S v1.0.0 (114 atoms): 483 s on 8 vCPUs (Intel Xeon).", "PBEsol points of a first look at a cluster, in the DFT code, 10 runs (114 atoms): 14 to 15 s each on one H100.", "PBEsol points of a first look at a cluster (first steps chosen on PET-OMat-S v1.0.0, corrected to them), in the DFT code, 6 runs (114 atoms): 22 to 25 s each on one H100.", "PBEsol points of a first look at a cluster (first steps chosen on PET-MAD-S v1.6.0, corrected to them), in the DFT code, 5 runs (114 atoms): 23 to 29 s each on one H100.", "PBEsol points that relax a cluster (first steps chosen on PET-MAD-S v1.6.0, corrected to them), in the DFT code (114 atoms): 34 s on one H100.", "PBEsol points that relax a cluster (first steps chosen on PET-OMat-S v1.0.0, corrected to them), in the DFT code (114 atoms): 21 s on one H100.", "PBEsol points that relax a cluster, in the DFT code (114 atoms): 27 s on one H100.", "PBEsol points that relax a cluster, with the search for lower states (first steps chosen on PET-MAD-S v1.6.0, corrected to them), in the DFT code, 2 runs (114 atoms): 63 to 69 s each on one H100.", "PBEsol points that relax a cluster, with the search for lower states (first steps chosen on PET-OMat-S v1.0.0, corrected to them), in the DFT code (114 atoms): 73 s on one H100.", "r²SCAN+rVV10 points that relax a cluster, with the search for lower states (first steps chosen on PET-MAD-S v1.6.0, corrected to them), in the DFT code, 2 runs (114 atoms): 65 to 93 s each on one H100.", "RPBE points that relax a cluster, with the search for lower states (first steps chosen on PET-MAD-S v1.6.0, corrected to them), in the DFT code, 2 runs (114 atoms): 59 to 75 s each on one H100.", "PBEsol single points of a cluster lifted off its slab, with the search for lower states, in the DFT code, 2 runs (6 atoms): 9 to 13 s each on one H100."]}